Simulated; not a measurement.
{"title": "Diffusion of W through ZrC, as an interstitial", "series": ["Guests in ZrC, between the sites", "W in conducting carbides, between the sites"], "method": "Plane-wave PAW DFT in our DFT code, in a neutral periodic cell of the ideal crystal, of fixed size, at 0 K, with no zero-point energy or spin–orbit coupling. The learned potential PET-OMat-S 1.0 proposed starting structures, and gives none of the values. r²SCAN relaxed them with quicker settings: a 2×2×2 k-mesh, a smearing of 0.2 eV, coarser grids, larger cores for a host's late metals, and plane waves that fade out around 390 eV. r²SCAN's energies are single points at those structures, on a 5×5×5 mesh (interpolated from a coarser one) with that cutoff at 390 eV and a search for lower electronic and magnetic states, and are extrapolated from a smearing of 0.1 eV to none. PBEsol, RPBE and optB86b-vdW gave single points on the coarse mesh, with spin only where r²SCAN has moments and with those structures stretched to each one's own lattice, and take r²SCAN's correction for the mesh. HSE06 did likewise at r²SCAN's lattice, for r²SCAN's lowest form and highest saddle alone, though a hybrid on so coarse a mesh is unreliable in a conductor.", "search": "The potential found 8 forms and tried 52 paths between them. r²SCAN then made 13 relaxations, screened the saddles that could matter by single points, and made 5 climbing-image elastic bands, from bent starts. No saddle's vibrations were calculated. The search lets the guest push out a host atom that stays near, but adds no other defect to the ideal crystal. This is diffusion through the perfect lattice, while in a real film grain boundaries are often much faster.", "definitions": "The migration barrier is the highest saddle of the lowest path found on which the guest can travel without end, over the defect's lowest form. The highest saddle over the guest's own element is the solution energy plus the barrier. The guest comes from body-centred cubic W. The host's formation energy takes its carbon from diamond. A relaxation volume is by how much the defect would swell a free crystal, and directions are on the conventional cell's three axes.", "known_errors": "Interstitials' barriers in compounds haven't been checked against measurements. In tests, a final mesh 1.6 times as dense moved 9 barriers by 0.01 eV on average (0.4% of their size, and 0.03 eV at most), and 21 vacancies' formation energies by 0.03 eV on average (1.4% of their size, and 0.13 eV at most). Cells of twice the size moved 14 barriers by 0.09 eV on average (3.0% of their size, and 0.39 eV at most), and 12 vacancies' formation energies by 0.07 eV on average (2.3% of their size, and 0.29 eV at most). VASP in our DFT code's place moved 7 barriers by 0.01 eV on average (0.3% of their size, and 0.02 eV at most), and 4 vacancies' formation energies by 0.01 eV on average (0.3% of their size, and 0.02 eV at most). The search can miss a lower path or form. Of 53 routes that a test searched again, twice as hard and with other potentials, 4 ended with a saddle or a resting form over 0.1 eV lower, and 2 with one that much higher, by up to 23% of the barrier. ", "host": {"name": "ZrC", "structure": "rock salt", "space_group": "Fm-3m (225)", "r²SCAN lattice constants, Å": [4.712, 4.712, 4.712], "r²SCAN bulk modulus, GPa": 230, "supercell": "128 sites, at least 13.33 Å from their images", "formation energy, eV per atom": {"r²SCAN": -1.06, "PBEsol": -0.93, "RPBE": -0.92, "optB86b-vdW": -0.99}, "r²SCAN mean Bader charges, e": {"Zr": 2.0, "C": -2.0}, "r²SCAN chemical potentials, in eV from the pure elements'": {"Zr-rich (where C vacancies cost nothing)": {"Zr": -0.98, "C": -1.14}, "C-rich": {"Zr": -2.13, "C": 0.0}}}, "values": {"migration barrier, eV": {"r²SCAN": 1.35, "PBEsol": 1.03, "RPBE": 1.1, "optB86b-vdW": 1.02, "HSE06": 1.75}, "solution energy, eV": {"r²SCAN": 8.52, "PBEsol": 8.96, "RPBE": 8.44, "optB86b-vdW": 8.85}, "highest saddle over the guest's own element, eV": {"r²SCAN": 9.87, "PBEsol": 10.0, "RPBE": 9.54, "optB86b-vdW": 9.88}, "directions": "That barrier is for travel in all three dimensions.", "agreement": "r²SCAN, PBEsol, RPBE and optB86b-vdW put the migration barrier from 1.02 to 1.35 eV, a spread of 24% of r²SCAN's value."}, "rates": {"about": "Each is log₁₀ of a rate in s⁻¹, as ν exp(−E/kT) with that functional's energy. ν is 3.7 THz, the frequency in a sine-shaped well of the limiting hop's r²SCAN height, length and mass. That leaves out the entropy and the number of equivalent hops, which can add two or more decades, and an error of 0.1 eV is 0.75 decades at 400 °C.", "one interstitial's passages over the highest saddle": {"100 °C": {"r²SCAN": -5.6, "PBEsol": -1.4, "RPBE": -2.3, "optB86b-vdW": -1.3}, "400 °C": {"r²SCAN": 2.5, "PBEsol": 4.8, "RPBE": 4.3, "optB86b-vdW": 4.9}, "800 °C": {"r²SCAN": 6.2, "PBEsol": 7.7, "RPBE": 7.4, "optB86b-vdW": 7.8}}}, "the lowest form, in r²SCAN": {"form": "The guest lies off the sites, 2.03 Å from the nearest.", "guest's nearest atoms' distances, Å": {"C": [1.98, 1.98, 1.98, 1.98], "Zr": [2.52, 2.52, 2.52, 2.52]}, "guest's Bader charge, e": 1.14, "guest's Bader volume, Å³": 11.4, "guest's moment, μB": 0.0, "relaxation volume, Å³": 28.7, "atoms around the guest (x y z from it, Å)": "C -1.14 -1.14 -1.14; C 1.14 1.14 -1.14; C 1.14 -1.15 1.14; C -1.15 1.14 1.14; Zr 1.44 -1.46 -1.46; Zr 1.45 1.45 1.45; Zr -1.46 -1.46 1.44; Zr -1.46 1.44 -1.46"}, "the highest saddle, in r²SCAN": {"on a hop in which": "an atom of Zr moves 1.36 Å and the guest moves 1.35 Å", "guest's nearest atoms' distances, Å": {"C": [1.97, 1.98, 1.98], "Zr": [2.3]}, "guest's Bader charge, e": 0.9, "guest's Bader volume, Å³": 13.2, "guest's moment, μB": 0.0, "relaxation volume, Å³": 27.9, "atoms around the guest (x y z from it, Å)": "C 0.72 0.72 -1.69; C -1.69 0.72 0.73; C 0.72 -1.69 0.72; Zr 1.33 1.33 1.33; Zr -1.79 0.79 -1.79; Zr -1.79 -1.80 0.79; Zr 0.80 -1.80 -1.79; C -1.64 -1.64 -1.64; C 0.76 3.29 0.76; C 0.76 0.75 3.29; C 3.29 0.75 0.76"}, "path": {"about": "Energies here are r²SCAN's with the quicker settings, over form A, which is the lowest with the final ones. These hops can be repeated without end, and each round advances the guest by 2.36 Å along [0 1 0] on average.", "forms": {"A": {"energy, eV": 0.0, "form": "The guest lies off the sites, 2.03 Å from the nearest."}, "B": {"energy, eV": 0.98, "form": "The guest is on a site of Zr, 0.68 Å from its centre. An atom of Zr (2.5 Å from the guest) lies off the sites, 2.09 Å from an atom of C."}, "C": {"energy, eV": 1.19, "form": "The guest lies off the sites, 1.02 Å from the nearest. Empty or shared site: Zr (1.0 Å from the guest). An atom of Zr (2.3 Å from the guest) lies off the sites, 2.07 Å from an atom of C."}}, "hops": [{"from": "A", "to": "B", "in which": "an atom of Zr moves 1.36 Å and the guest moves 1.35 Å", "top, eV": 1.42}, {"from": "B", "to": "C", "in which": "an atom of Zr moves 1.14 Å", "top, eV": 1.28}, {"from": "C", "to": "B", "in which": "an atom of Zr moves 1.14 Å", "top, eV": 1.28}, {"from": "B", "to": "A", "in which": "an atom of Zr moves 1.36 Å and the guest moves 1.35 Å", "top, eV": 1.42}]}, "run_times": ["r²SCAN relaxation of the perfect supercell, in our DFT code (128 atoms): 56 s on 16 vCPUs (AMD EPYC).", "r²SCAN single points at the full cutoff, on the fine mesh with a search for lower electronic states, and on the coarse mesh, in our DFT code, 5 runs (128 to 129 atoms): 396 to 785 s each on 16 vCPUs (AMD EPYC).", "single points in PBEsol, RPBE, optB86b-vdW, in our DFT code, 2 runs (128 to 129 atoms): 83 to 410 s each on 8 vCPUs (AMD EPYC).", "relaxations of a reference crystal or molecule in each functional, in our DFT code, 8 runs (1 to 8 atoms): 4 to 13 s each on 8 vCPUs (AMD EPYC).", "a search for forms and paths with the learned potential PET-OMat-S 1.0, which only proposes structures (129 atoms): 649 s on 8 vCPUs (Intel Xeon).", "a stretch of the search for the lowest path, which is many r²SCAN relaxations and elastic bands, in our DFT code, 2 runs (129 atoms): 3 to 3,057 s each on 16 vCPUs (AMD EPYC).", "single points in HSE06, in our DFT code (129 atoms): 1,044 s on 32 vCPUs (Intel Xeon)."]}